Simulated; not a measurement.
{"material": "Fddd TiSi₂(001) on I4₁/a BaMoO₄(001)", "family": "metals on semiconductors and insulators", "design": {"substrate": "BaMoO4", "film": "TiSi2", "fit": 1}, "method": "One abrupt interface between two stoichiometric slabs in vacuum, at 0 K, with the film strained to the substrate. Indices are on the axes of each space group's standard setting. Each crystal was relaxed beforehand in r²SCAN+rVV10 in VASP. The learned potential PET-MAD ranked its faces and endings, and with D3 chose the arrangement, and but for magnetic metals and some other magnets set the film's thinning and inner displacements and each slab's far face, which DFT holds as they are. r²SCAN+rVV10 in our DFT code (PAW, 480 eV, dipole correction) relaxed up to 6 Å on each side of the interface, and the same atoms of each slab alone, for up to three pairs of endings. The values are those of the pair with the highest work of separation less the cost of its two cuts, which is the potential's less what the bare slabs gain in DFT. Band edges are those of the unstrained bulk crystals in HSE06, plus any spin–orbit shift from r²SCAN in VASP, lined up by the atoms' potentials in each slab's middle, and followed to the interface along any field there.", "check_against_measurements": {"summary": "The barriers were compared with published measurements on 249 pairs, whatever face was measured and with a pair's two barriers related by its measured gap, and were 0.45 eV off for electrons and 0.53 for holes (root mean square), with the largest misses on wide gaps. Their differences between two substrates under one metal beat predicting none, though for electrons only narrowly without the gaps of over 5 eV, but those between two metals on one substrate didn't: they were 0.44 eV off against 0.38, though 70% of those measured at 0.2 eV or more had the right sign. The works were compared with those of 62 pairs, mostly from liquid drops on ceramics or glass and then raised by 28% (the median by which the solid metals' calculated surface energies exceed their liquids' measured surface tensions), and were 0.76 J/m² too high on average, most of all on nitrides, SiC and diamond, and their differences were worse than predicting none (1.04 against 0.54 J/m²). The dipole is unchecked. Where two metals' barriers were calculated to differ by 0.65 eV or more, the measured difference was typically a third of that, so a ranking of metals is the calculation's, and may not hold in real contacts. The 25 electron barriers that were calculated at 0.6 eV or less, with 1.5 eV or more for holes, were 0.5 eV too low on average. About a fifth of the library was added after this comparison: most of its magnets, ordered alloys and semimetals, every crystal of over 24 atoms, and those with Pr, Nd or a noble gas. Eleven electron barriers with those metals, seven of them Cr's, were then 0.77 eV off, or 0.43 without Cr on BN, which was 2.2 eV too low. Three more were stopped unfinished.", "properties": {"electron barrier": {"bar": "missed, with an error in a change of substrate of 0.63 eV, against a bar of 0.40 and 1.31 for predicting no change", "least_change_taken_as_resolved": "0.65 eV"}, "hole barrier": {"bar": "missed, with an error in a change of substrate of 0.80 eV, against a bar of 0.40 and 1.71 for predicting no change", "least_change_taken_as_resolved": "0.8 eV"}}, "failed": {"a barrier's change between two metals on one substrate": "an error of 0.44 eV, against a bar of 0.40 and 0.38 for predicting no change", "work of separation": "an error in a change of 1.04 J/m², against a bar of 0.45 and 0.54 for predicting no change"}}, "known_limit": "Against measurements of liquid metals on crystals with a gap, this method's works of separation did worse than predicting no change. They are those of ideal, clean faces, and can be many times the measured ones, above all on diamond, SiC and nitrides. Our DFT code often warns that a k-mesh, which is shifted off Γ, lacks the crystal's symmetry. For 107 bulk crystals with that warning, the HSE06 gaps were within 0.1 eV of VASP's. Its effect on the slabs is untested.", "warnings": ["Nothing tests how far the two crystals would react in time, or whether this interface could be grown. Other faces, endings or oxygen contents can give very different values."], "caution": "Some of these results are doubtful; see the notes after them.", "substrate": {"formula": "BaMoO4", "space_group": "I4_1/a", "lattice_lengths_A": [5.588, 5.588, 12.626], "face": "(001)", "cells_in_the_ending": 1, "outer_planes_before_relaxing": "O₂, BaMo at 1.0 Å, O₂ at 2.0 Å", "on_the_relaxed_bare_face": "each element's outermost atom lies at a depth of 0.0 Å for O, 0.9 Å for Ba and 1.0 Å for Mo", "hse06_gap_eV": 5.52, "r2scan_rvv10_gap_without_spin_orbit_coupling_eV": 4.45, "spin_orbit_coupling_included": true, "bare_ionisation_energy_eV": 7.99, "bare_electron_affinity_eV": 2.47}, "film": {"formula": "TiSi2", "space_group": "Fddd", "lattice_lengths_A": [4.777, 8.226, 8.508], "face": "(001)", "cells_in_the_ending": 1, "outer_planes_before_relaxing": "TiSi₂, TiSi₂ at 2.1 Å", "on_the_relaxed_bare_face": "each element's outermost atom lies at a depth of 0.0 Å for Ti and 0.0 Å for Si", "note": "The lattice lengths are the unstrained crystal's, and the bare levels the strained film's.", "bare_work_function_eV": 3.83}, "fit": "5 cells of TiSi₂(001) on 3 of BaMoO₄(001), with [010] along [110], in 93.7 Å² and 198 atoms; the film is strained by −0.7% and −3.9% in the plane and +1.0% along its normal", "values": {"electron_barrier_eV": 0.71, "hole_barrier_eV": 4.82, "work_of_separation_J_per_m2": 1.24, "shortest_distance_across_A": 1.74, "interface_dipole_eV": 0.66}, "standard_errors": {}, "definitions": {"electron_barrier_eV": "The substrate's conduction edge less the Fermi level.", "hole_barrier_eV": "The Fermi level less the substrate's valence edge.", "work_of_separation_J_per_m2": "The energy to part the interface into two relaxed slabs, with the film still strained.", "shortest_distance_across_A": "The shortest distance between an atom of the substrate and one of the film.", "interface_dipole_eV": "How far joining raises the film's levels against the substrate's, from where a common vacuum level puts them."}, "search": ["the learned potential PET-MAD, with D3's dispersion, relaxed 32 placings, and has a work of separation of 1.41 J/m² for this one", "BaMoO₄ ends, before relaxing and in one cell of its face, in O₂, BaMo at 1.0 Å, O₂ at 2.0 Å", "TiSi₂ ends, before relaxing and in one cell of its face, in TiSi₂, TiSi₂ at 2.1 Å"], "other_endings": [], "bonding": "shortest distance across 1.74 Å (Si–O, the film's atom first); contacts within 1.17 times their covalent radii and 0.7 Å of both atoms' shortest: Si–O 1.1 per nm² at 1.74 Å, Ti–O 5.3 per nm² at 1.84–1.92 Å, Si–Mo 3.2 per nm² at 2.67–3.04 Å, Si–Ba 5.3 per nm² at 3.17–3.72 Å", "structure": {"cell_A": [[5.588, 5.588, 0.0], [-11.176, 5.588, 0.0], [0.0, 0.0, 44.8]], "symbols": "O O Ba Mo O O O O Ba Mo O O O O Ba Mo O O O O Ba Mo O O O O Ba Mo O O O O Ba Mo O O O O Ba Mo O O O O Ba Mo O O O O Ba Mo O O O O Ba Mo O O O O Ba Mo O O O O Ba Mo O O O O Ba Mo O O O O Ba Mo O O O O Ba Mo O O O O Ba Mo O O O O Ba Mo O O O O Ba Mo O O Ti Si Si Ti Si Si Ti Si Si Ti Si Si Ti Si Si Ti Si Si Ti Si Si Ti Si Si Ti Si Si Ti Si Si Ti Si Si Ti Si Si Ti Si Si Ti Si Si Ti Si Si Ti Si Si Ti Si Si Ti Si Si Ti Si Si Ti Si Si Ti Si Si Ti Si Si Ti Si Si Ti Si Si Ti Si Si Ti Si Si Ti Si Si Ti Si Si Ti Si Si Ti Si Si", "substrate_atoms": 108, "positions_from_the_learned_potential_A": [[-4.37, 9.15, 7.17], [-1.23, 7.62, 7.17], [-2.8, 5.59, 8.11], [-5.59, 8.38, 8.16], [-6.37, 4.1, 9.11], [-4.81, 7.07, 9.1], [-2.09, 7.08, 10.27], [-3.5, 9.68, 10.27], [-5.59, 5.59, 11.25], [-2.79, 8.38, 11.26], [-4.09, 7.69, 12.25], [-1.5, 9.07, 12.25], [-1.5, 6.28, 13.42], [-9.68, 4.9, 13.42], [-5.59, 8.38, 14.41], [-2.79, 5.59, 14.41], [-3.49, 6.89, 15.4], [-7.69, 4.29, 15.4], [-4.9, 9.88, 16.57], [-0.69, 6.89, 16.57], [-2.79, 8.38, 17.57], [-5.59, 5.59, 17.57], [-6.89, 4.9, 18.56], [-4.29, 6.28, 18.56], [-4.29, 9.07, 19.73], [-1.3, 7.69, 19.73], [-2.78, 5.54, 20.62], [-5.57, 8.33, 20.73], [-6.26, 4.14, 21.61], [-4.82, 6.98, 21.58], [-1.4, 8.09, 23.9], [-4.27, 8.94, 23.78], [-5.51, 5.23, 23.85], [-2.88, 8.47, 24.78], [-3.45, 6.55, 24.89], [-7.99, 4.93, 24.87], [1.22, 3.56, 7.17], [-6.82, 7.62, 7.17], [-8.38, 5.59, 8.11], [-0.0, 2.79, 8.16], [-6.37, 9.69, 9.11], [0.78, 1.48, 9.1], [-7.68, 7.08, 10.27], [2.09, 4.09, 10.27], [-0.0, 0.0, 11.25], [-8.38, 8.38, 11.26], [1.5, 2.1, 12.25], [-7.08, 9.07, 12.25], [-7.08, 6.28, 13.42], [1.5, 4.9, 13.42], [0.0, 2.79, 14.41], [-8.38, 5.59, 14.41], [-9.07, 6.89, 15.4], [3.49, 4.29, 15.4], [0.69, 4.29, 16.57], [-6.28, 6.89, 16.57], [2.79, 2.79, 17.57], [0.0, 0.0, 17.57], [4.29, 4.9, 18.56], [-9.88, 6.28, 18.56], [1.3, 3.49, 19.73], [-6.89, 7.69, 19.73], [-8.34, 5.62, 20.64], [0.01, 2.8, 20.69], [-6.35, 9.51, 21.88], [0.69, 1.45, 21.64], [-7.41, 7.12, 22.81], [2.08, 4.01, 22.77], [-10.7, 5.85, 23.93], [-7.88, 8.64, 23.6], [-8.87, 7.89, 24.99], [-6.89, 9.57, 24.87], [-4.37, 3.56, 7.17], [-1.23, 2.03, 7.17], [2.79, 5.59, 8.11], [-0.0, 8.38, 8.16], [-0.78, 4.1, 9.11], [0.78, 7.07, 9.1], [-2.09, 1.49, 10.27], [-3.5, 4.09, 10.27], [-0.0, 5.59, 11.25], [-2.79, 2.79, 11.26], [-4.09, 2.1, 12.25], [-1.5, 3.49, 12.25], [4.09, 6.28, 13.42], [-4.09, 4.9, 13.42], [-5.59, 2.79, 14.41], [2.79, 5.59, 14.41], [2.1, 6.89, 15.4], [-2.1, 4.29, 15.4], [-4.9, 4.29, 16.57], [-0.69, 1.3, 16.57], [-2.79, 2.79, 17.57], [0.0, 5.59, 17.57], [-1.3, 4.9, 18.56], [1.3, 6.28, 18.56], [-4.29, 3.49, 19.73], [-1.3, 2.1, 19.73], [2.83, 5.64, 20.75], [0.0, 8.37, 20.69], [-0.73, 4.1, 21.65], [0.67, 7.09, 21.71], [-2.06, 1.14, 23.57], [-2.86, 4.06, 23.72], [-0.21, 5.57, 23.82], [-2.48, 2.55, 24.57], [1.23, 7.58, 24.85], [-0.48, 3.0, 24.79], [-4.61, 10.24, 37.63], [3.96, 5.48, 37.56], [0.25, 1.59, 37.57], [-6.84, 9.68, 35.45], [-2.03, 1.1, 35.45], [-10.53, 5.96, 35.45], [-0.7, 0.74, 33.33], [1.19, 2.63, 33.32], [3.01, 4.43, 33.32], [-9.64, 6.88, 31.2], [-5.95, 10.58, 31.21], [-1.04, 2.09, 31.22], [-4.61, 10.23, 29.1], [4.0, 5.41, 29.07], [0.19, 1.7, 29.07], [-0.25, 3.01, 26.63], [-2.01, 1.08, 26.94], [-10.57, 6.04, 27.09], [-1.25, 6.88, 37.63], [-3.87, 7.71, 37.56], [-7.57, 3.82, 37.57], [-3.49, 6.32, 35.45], [-4.27, 8.92, 35.45], [-1.59, 8.2, 35.45], [-2.93, 8.56, 33.33], [-6.64, 4.87, 33.32], [-4.82, 6.67, 33.32], [-6.29, 3.53, 31.2], [-2.59, 7.23, 31.22], [-3.28, 9.89, 31.21], [-1.25, 6.89, 29.14], [-3.82, 7.64, 29.07], [-7.63, 3.9, 29.06], [-7.96, 5.1, 26.71], [-4.36, 8.85, 27.02], [-1.48, 8.2, 27.04], [-5.72, 5.77, 37.63], [-8.34, 6.59, 37.56], [-6.46, 8.29, 37.57], [-7.96, 5.21, 35.45], [-8.74, 7.81, 35.45], [-6.06, 7.08, 35.45], [-7.4, 7.44, 33.33], [-5.52, 9.34, 33.32], [-9.29, 5.55, 33.32], [-5.18, 8.0, 31.19], [-7.08, 6.11, 31.2], [-7.77, 8.78, 31.18], [-5.73, 5.77, 29.12], [-8.31, 6.5, 29.05], [-6.52, 8.35, 29.05], [-6.83, 9.7, 26.82], [-8.66, 7.66, 26.71], [-6.16, 7.09, 26.99], [2.1, 3.53, 37.63], [-0.51, 4.36, 37.56], [1.37, 6.06, 37.57], [-0.14, 2.97, 35.45], [-0.91, 5.57, 35.45], [1.76, 4.85, 35.45], [0.42, 5.21, 33.33], [2.31, 7.1, 33.32], [-1.46, 3.31, 33.32], [2.66, 5.77, 31.19], [0.79, 3.87, 31.18], [0.1, 6.54, 31.22], [2.1, 3.51, 28.97], [-0.46, 4.29, 29.04], [1.33, 6.13, 29.04], [1.08, 7.5, 26.71], [-0.87, 5.61, 27.04], [1.71, 4.95, 26.95], [-2.37, 2.41, 37.63], [-4.98, 3.24, 37.56], [-3.1, 4.94, 37.57], [0.98, 7.44, 35.45], [-5.38, 4.45, 35.45], [-2.71, 3.73, 35.45], [-4.05, 4.09, 33.33], [-2.17, 5.99, 33.32], [-0.35, 7.78, 33.32], [-1.8, 4.65, 31.19], [-3.69, 2.76, 31.21], [-4.4, 5.42, 31.22], [-2.37, 2.43, 29.1], [-4.92, 3.17, 29.08], [-3.16, 5.05, 29.09], [-3.48, 6.38, 26.74], [-5.3, 4.45, 27.05], [-2.73, 3.8, 26.99]], "relaxed_positions_A": [[-4.37, 9.15, 7.17], [-1.23, 7.62, 7.17], [-2.8, 5.59, 8.11], [-5.59, 8.38, 8.16], [-6.37, 4.1, 9.11], [-4.81, 7.07, 9.1], [-2.09, 7.08, 10.27], [-3.5, 9.68, 10.27], [-5.59, 5.59, 11.25], [-2.79, 8.38, 11.26], [-4.09, 7.69, 12.25], [-1.5, 9.07, 12.25], [-1.5, 6.28, 13.42], [-9.68, 4.9, 13.42], [-5.59, 8.38, 14.41], [-2.79, 5.59, 14.41], [-3.49, 6.89, 15.4], [-7.69, 4.29, 15.4], [-4.9, 9.88, 16.57], [-0.69, 6.89, 16.57], [-2.79, 8.38, 17.57], [-5.59, 5.59, 17.57], [-6.89, 4.9, 18.56], [-4.29, 6.28, 18.56], [-4.29, 9.07, 19.73], [-1.3, 7.69, 19.73], [-2.79, 5.51, 20.73], [-5.57, 8.34, 20.74], [-6.27, 4.15, 21.61], [-4.83, 6.97, 21.57], [-1.34, 8.11, 23.94], [-4.26, 8.91, 23.75], [-5.57, 5.34, 23.84], [-2.87, 8.49, 24.79], [-3.45, 6.53, 24.85], [-8.01, 4.95, 24.82], [1.22, 3.56, 7.17], [-6.82, 7.62, 7.17], [-8.38, 5.59, 8.11], [-0.0, 2.79, 8.16], [-6.37, 9.69, 9.11], [0.78, 1.48, 9.1], [-7.68, 7.08, 10.27], [2.09, 4.09, 10.27], [-0.0, 0.0, 11.25], [-8.38, 8.38, 11.26], [1.5, 2.1, 12.25], [-7.08, 9.07, 12.25], [-7.08, 6.28, 13.42], [1.5, 4.9, 13.42], [0.0, 2.79, 14.41], [-8.38, 5.59, 14.41], [-9.07, 6.89, 15.4], [3.49, 4.29, 15.4], [0.69, 4.29, 16.57], [-6.28, 6.89, 16.57], [2.79, 2.79, 17.57], [0.0, 0.0, 17.57], [4.29, 4.9, 18.56], [-9.88, 6.28, 18.56], [1.3, 3.49, 19.73], [-6.89, 7.69, 19.73], [-8.34, 5.63, 20.72], [0.01, 2.8, 20.71], [-6.34, 9.55, 21.82], [0.7, 1.47, 21.66], [-7.44, 7.14, 22.79], [2.04, 4.16, 22.84], [-10.7, 5.76, 23.95], [-7.95, 8.66, 23.59], [-8.97, 7.88, 24.99], [-6.97, 9.53, 24.93], [-4.37, 3.56, 7.17], [-1.23, 2.03, 7.17], [2.79, 5.59, 8.11], [-0.0, 8.38, 8.16], [-0.78, 4.1, 9.11], [0.78, 7.07, 9.1], [-2.09, 1.49, 10.27], [-3.5, 4.09, 10.27], [-0.0, 5.59, 11.25], [-2.79, 2.79, 11.26], [-4.09, 2.1, 12.25], [-1.5, 3.49, 12.25], [4.09, 6.28, 13.42], [-4.09, 4.9, 13.42], [-5.59, 2.79, 14.41], [2.79, 5.59, 14.41], [2.1, 6.89, 15.4], [-2.1, 4.29, 15.4], [-4.9, 4.29, 16.57], [-0.69, 1.3, 16.57], [-2.79, 2.79, 17.57], [0.0, 5.59, 17.57], [-1.3, 4.9, 18.56], [1.3, 6.28, 18.56], [-4.29, 3.49, 19.73], [-1.3, 2.1, 19.73], [2.84, 5.64, 20.82], [-0.01, 8.39, 20.7], [-0.7, 4.11, 21.65], [0.65, 7.1, 21.72], [-2.02, 1.23, 23.29], [-2.98, 4.04, 23.4], [-0.2, 5.62, 23.86], [-2.5, 2.59, 24.31], [1.38, 7.55, 24.85], [-0.69, 3.07, 24.79], [-4.62, 10.23, 37.72], [3.94, 5.47, 37.65], [0.23, 1.58, 37.65], [-6.86, 9.67, 35.54], [-2.05, 1.1, 35.54], [-10.55, 5.96, 35.54], [-0.71, 0.73, 33.41], [1.17, 2.63, 33.41], [2.99, 4.43, 33.41], [-9.66, 6.88, 31.26], [-5.96, 10.58, 31.29], [-1.07, 2.07, 31.28], [-4.62, 10.23, 29.17], [3.97, 5.38, 29.14], [0.17, 1.68, 29.12], [-0.39, 3.02, 26.68], [-1.99, 1.01, 27.08], [-10.54, 6.03, 27.1], [-1.27, 6.88, 37.72], [-3.88, 7.71, 37.65], [-7.59, 3.82, 37.65], [-3.5, 6.32, 35.54], [-4.28, 8.92, 35.54], [-1.61, 8.19, 35.54], [-2.95, 8.56, 33.41], [-6.65, 4.86, 33.41], [-4.83, 6.66, 33.41], [-6.3, 3.53, 31.26], [-2.61, 7.24, 31.3], [-3.29, 9.89, 31.29], [-1.26, 6.9, 29.21], [-3.84, 7.63, 29.1], [-7.63, 3.88, 29.09], [-7.96, 5.08, 26.66], [-4.32, 8.9, 27.04], [-1.47, 8.14, 27.04], [-5.74, 5.76, 37.72], [-8.35, 6.59, 37.65], [-6.47, 8.29, 37.65], [-7.98, 5.2, 35.54], [-8.75, 7.8, 35.54], [-6.08, 7.08, 35.54], [-7.42, 7.44, 33.41], [-5.53, 9.33, 33.41], [-9.3, 5.54, 33.41], [-5.19, 8.0, 31.25], [-7.09, 6.12, 31.28], [-7.78, 8.76, 31.26], [-5.75, 5.76, 29.19], [-8.33, 6.5, 29.09], [-6.52, 8.34, 29.11], [-6.82, 9.69, 26.82], [-8.76, 7.72, 26.7], [-6.17, 7.07, 27.04], [2.09, 3.53, 37.72], [-0.53, 4.35, 37.65], [1.35, 6.05, 37.65], [-0.15, 2.97, 35.54], [-0.93, 5.57, 35.54], [1.75, 4.84, 35.54], [0.41, 5.2, 33.41], [2.29, 7.1, 33.41], [-1.48, 3.31, 33.41], [2.64, 5.76, 31.27], [0.77, 3.86, 31.25], [0.08, 6.53, 31.3], [2.09, 3.49, 29.05], [-0.5, 4.3, 29.09], [1.33, 6.1, 29.08], [1.13, 7.46, 26.75], [-0.91, 5.64, 27.08], [1.69, 4.88, 26.98], [-2.38, 2.41, 37.72], [-5.0, 3.24, 37.65], [-3.12, 4.94, 37.65], [0.97, 7.44, 35.54], [-5.4, 4.45, 35.54], [-2.72, 3.72, 35.54], [-4.06, 4.09, 33.41], [-2.18, 5.98, 33.41], [-0.36, 7.78, 33.41], [-1.81, 4.65, 31.27], [-3.7, 2.77, 31.28], [-4.41, 5.41, 31.3], [-2.39, 2.43, 29.13], [-4.94, 3.17, 29.11], [-3.16, 5.06, 29.15], [-3.48, 6.42, 26.69], [-5.34, 4.48, 27.06], [-2.81, 3.85, 27.06]], "largest_force_eV_per_A": 0.07}, "notes_on_the_results": {"warnings": ["The joined cell has rearranged, moving an atom of O in BaMoO₄ by 1.7 Å, and another search could end elsewhere."]}, "run_times": ["structure search with the learned potential PET-MAD and D3 (198 atoms): 382 s on 16 vCPUs (AMD EPYC).", "r²SCAN+rVV10 potentials and edges of a bulk crystal in our DFT code (12 atoms): 6 s on 16 vCPUs (AMD EPYC).", "HSE06 band edges of a bulk crystal in our DFT code (12 atoms): 9 s on 16 vCPUs (AMD EPYC).", "r²SCAN+rVV10 relaxation of a slab in our DFT code, 3 runs (90 to 198 atoms): 41 to 895 s each on 16 vCPUs (AMD EPYC, Intel Xeon).", "r²SCAN+rVV10 single point of a slab in our DFT code (198 atoms): 215 s on 60 vCPUs (AMD EPYC).", "r²SCAN+rVV10 single point of a slab in our DFT code, 2 runs (90 to 108 atoms): 58 to 127 s each on 16 vCPUs (AMD EPYC, Intel Xeon)."]}